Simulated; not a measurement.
{"material": "R-3c Al₂O₃(0001) on Fm-3m Li₂S(111)", "family": "junctions of semiconductors and insulators", "design": {"substrate": "Li2S", "film": "Al2O3", "fit": 1}, "method": "One abrupt interface between two stoichiometric slabs in vacuum, at 0 K, with the film strained to the substrate. Indices are on the axes of each space group's standard setting. Each crystal was relaxed beforehand in r²SCAN+rVV10 in VASP. The learned potential PET-MAD ranked its faces and endings, and with D3 chose the arrangement, and but for magnetic metals and some other magnets set the film's thinning and inner displacements and each slab's far face, which DFT holds as they are. r²SCAN+rVV10 in our DFT code (PAW, 480 eV, dipole correction) relaxed up to 6 Å on each side of the interface, and the same atoms of each slab alone, for up to three pairs of endings. The values are those of the pair with the highest work of separation less the cost of its two cuts, which is the potential's less what the bare slabs gain in DFT. Band edges are those of the unstrained bulk crystals in HSE06, plus any spin–orbit shift from r²SCAN in VASP, lined up by the atoms' potentials in each slab's middle, and followed to the interface along any field there.", "check_against_measurements": {"summary": "The valence offsets were compared with published measurements on 103 pairs, whatever face was measured, and the conduction offsets on 40, many of them derived from measured gaps. They were 0.91 and 0.93 eV off (root mean square). Half of the valence offsets were within 0.38 eV, but 19 missed by over 1 eV, and the worst by 3.9 eV. Sorted afterwards, those with a face that is said to be made neutral by a partly filled plane, or with a warning of a field, did no better than predicting no change, and those with a gap of over 6 eV were about 1.2 eV off. The work and the dipole are unchecked. About a fifth of the library was added after this comparison: most of its magnets, ordered alloys and semimetals, every crystal of over 24 atoms, and those with Pr, Nd or a noble gas.", "properties": {"valence offset": {"bar": "missed, with a mean error in a change of 0.92 eV, against a bar of 0.35 and 1.76 for predicting no change", "least_change_taken_as_resolved": "0.95 eV"}, "conduction offset": {"bar": "missed, with a mean error in a change of 0.70 eV, against a bar of 0.35 and 1.42 for predicting no change", "least_change_taken_as_resolved": "0.95 eV"}}}, "known_limit": "Our DFT code often warns that a k-mesh, which is shifted off Γ, lacks the crystal's symmetry. For 107 bulk crystals with that warning, the HSE06 gaps were within 0.1 eV of VASP's. Its effect on the slabs is untested.", "warnings": ["Nothing tests how far the two crystals would react in time, or whether this interface could be grown. Other faces, endings or oxygen contents can give very different values."], "caution": "Some of these results are doubtful; see the notes after them.", "substrate": {"formula": "Li2S", "space_group": "Fm-3m", "lattice_lengths_A": [5.66, 5.66, 5.66], "face": "(111)", "cells_in_the_ending": 1, "outer_planes_before_relaxing": "Li, S at 0.8 Å, Li at 1.6 Å", "on_the_relaxed_bare_face": "each element's outermost atom lies at a depth of 0.0 Å for Li and 0.7 Å for S", "hse06_gap_eV": 4.32, "r2scan_rvv10_gap_without_spin_orbit_coupling_eV": 3.8, "spin_orbit_coupling_included": false, "bare_ionisation_energy_eV": 5.18, "bare_electron_affinity_eV": 0.86}, "film": {"formula": "Al2O3", "space_group": "R-3c", "lattice_lengths_A": [4.749, 4.749, 12.952], "face": "(0001)", "cells_in_the_ending": 1, "outer_planes_before_relaxing": "Al, O₃ at 0.8 Å, Al at 1.7 Å, Al at 2.2 Å", "on_the_relaxed_bare_face": "each element's outermost atom lies at a depth of 0.0 Å for Al and 0.2 Å for O", "note": "The lattice lengths are the unstrained crystal's, and the bare levels the strained film's.", "hse06_gap_eV": 8.2, "r2scan_rvv10_gap_without_spin_orbit_coupling_eV": 7.18, "spin_orbit_coupling_included": false, "bare_ionisation_energy_eV": 6.98, "bare_electron_affinity_eV": -1.22}, "fit": "3 cells of Al₂O₃(0001) on 4 of Li₂S(111), with [1-100] along [10-1], in 55.5 Å² and 192 atoms; the film is strained by −2.7% and −2.7% in the plane and +1.4% along its normal", "values": {"valence_offset_eV": -1.21, "conduction_offset_eV": 2.66, "work_of_separation_J_per_m2": 1.65, "shortest_distance_across_A": 1.86, "interface_dipole_eV": 0.58, "alignment": "straddling (type I), with the lower conduction edge in Li₂S and the higher valence edge in Li₂S"}, "standard_errors": {}, "definitions": {"valence_offset_eV": "The film's valence edge less the substrate's.", "conduction_offset_eV": "The film's conduction edge less the substrate's.", "work_of_separation_J_per_m2": "The energy to part the interface into two relaxed slabs, with the film still strained.", "shortest_distance_across_A": "The shortest distance between an atom of the substrate and one of the film.", "interface_dipole_eV": "How far joining raises the film's levels against the substrate's, from where a common vacuum level puts them."}, "search": ["the learned potential PET-MAD, with D3's dispersion, relaxed 32 placings, and has a work of separation of 1.74 J/m² for this one", "Li₂S ends, before relaxing and in one cell of its face, in Li, S at 0.8 Å, Li at 1.6 Å", "Al₂O₃ ends, before relaxing and in one cell of its face, in Al, O₃ at 0.8 Å, Al at 1.7 Å, Al at 2.2 Å"], "other_endings": [], "bonding": "shortest distance across 1.86 Å (O–Li, the film's atom first); contacts within 1.17 times their covalent radii and 0.7 Å of both atoms' shortest: O–Li 21.6 per nm² at 1.86–2.26 Å, Al–S 5.4 per nm² at 2.33–2.34 Å, Al–Li 12.6 per nm² at 2.55–2.87 Å", "structure": {"cell_A": [[8.004, 0.0, 0.0], [-4.002, 6.932, 0.0], [0.0, 0.0, 50.4]], "symbols": "Li S Li Li S Li Li S Li Li S Li Li S Li Li S Li Li S Li Li S Li Li S Li Li S Li Li S Li Li S Li Li S Li Li S Li Li S Li Li S Li Li S Li Li S Li Li S Li Li S Li Li S Li Li S Li Li S Li Li S Li Al O O O Al Al O O O Al Al O O O Al Al O O O Al Al O O O Al Al O O O Al Al O O O Al Al O O O Al Al O O O Al Al O O O Al Al O O O Al Al O O O Al Al O O O Al Al O O O Al Al O O O Al Al O O O Al Al O O O Al Al O O O Al Al O O O Al Al O O O Al Al O O O Al Al O O O Al Al O O O Al Al O O O Al", "substrate_atoms": 72, "positions_from_the_learned_potential_A": [[4.01, 0.0, 7.52], [2.0, 1.16, 8.18], [0.0, 2.31, 9.02], [2.0, 1.15, 10.63], [0.0, 2.31, 11.46], [4.0, -0.0, 12.26], [0.0, 2.31, 13.89], [4.0, -0.0, 14.71], [2.0, 1.16, 15.53], [4.0, -0.0, 17.16], [2.0, 1.16, 17.98], [0.0, 2.31, 18.8], [2.0, 1.16, 20.43], [0.04, 2.32, 21.22], [-0.08, 6.92, 22.04], [0.1, 2.17, 23.59], [0.0, 0.02, 24.46], [1.28, 2.11, 25.97], [2.0, 3.47, 7.52], [0.0, 4.62, 8.18], [-2.0, 5.78, 9.02], [0.0, 4.62, 10.63], [-2.0, 5.78, 11.46], [2.0, 3.47, 12.26], [-2.0, 5.78, 13.89], [2.0, 3.47, 14.71], [-0.0, 4.62, 15.53], [2.0, 3.47, 17.16], [0.0, 4.62, 17.98], [-2.0, 5.78, 18.8], [0.0, 4.62, 20.43], [-2.02, 5.73, 21.23], [2.04, 3.54, 22.04], [-2.2, 5.76, 23.61], [-1.8, 3.19, 24.51], [-0.0, 4.6, 25.54], [0.0, 0.0, 7.52], [6.01, 1.16, 8.18], [4.01, 2.31, 9.02], [6.0, 1.15, 10.63], [4.0, 2.31, 11.46], [4.0, 6.93, 12.26], [4.0, 2.31, 13.89], [8.0, -0.0, 14.71], [6.0, 1.16, 15.53], [8.0, -0.0, 17.16], [6.0, 1.16, 17.98], [4.0, 2.31, 18.8], [6.0, 1.16, 20.43], [4.0, 2.31, 21.31], [0.0, 0.01, 22.04], [4.0, 2.3, 23.89], [-0.34, 6.87, 24.51], [5.48, 0.03, 26.0], [-2.0, 3.47, 7.52], [4.01, 4.62, 8.18], [2.0, 5.78, 9.02], [4.0, 4.62, 10.63], [2.0, 5.78, 11.46], [6.0, 3.47, 12.26], [2.0, 5.78, 13.89], [6.0, 3.47, 14.71], [4.0, 4.62, 15.53], [6.0, 3.47, 17.16], [4.0, 4.62, 17.98], [2.0, 5.78, 18.8], [4.0, 4.62, 20.43], [1.97, 5.81, 21.23], [6.04, 3.4, 22.04], [2.1, 5.94, 23.6], [2.12, 3.77, 24.51], [5.21, 4.7, 26.0], [6.66, 2.29, 42.88], [-1.3, 3.94, 42.63], [5.21, 1.5, 42.64], [4.07, 3.74, 42.63], [5.33, 4.6, 41.71], [4.0, 6.91, 41.46], [-1.42, 5.32, 40.45], [4.08, 5.32, 40.45], [5.33, 3.15, 40.45], [6.66, 2.29, 39.56], [5.33, 4.6, 39.12], [5.43, 1.57, 38.25], [-0.11, 1.58, 38.25], [-1.34, 3.71, 38.25], [4.0, 2.29, 37.38], [6.66, 2.29, 36.93], [5.23, 3.0, 36.06], [6.76, 0.69, 36.06], [4.0, 5.48, 36.06], [5.33, 4.6, 35.19], [-0.01, 4.6, 34.74], [4.1, 3.88, 33.87], [-1.44, 3.89, 33.87], [-2.68, 6.02, 33.87], [6.66, 2.29, 33.0], [5.33, 4.6, 32.55], [-0.11, 3.0, 31.68], [5.43, 3.0, 31.68], [6.66, 0.86, 31.68], [3.99, 2.29, 30.83], [6.67, 2.29, 30.36], [-1.25, 3.89, 29.47], [5.24, 1.56, 29.53], [4.0, 3.73, 29.52], [5.31, 4.6, 28.54], [-0.01, 4.6, 28.22], [-1.38, 5.28, 27.21], [4.03, 5.33, 27.29], [5.26, 3.17, 27.37], [6.59, 2.36, 26.66], [2.66, 4.6, 42.88], [2.7, 6.25, 42.63], [1.21, 3.81, 42.64], [0.07, 6.05, 42.63], [1.33, 6.91, 41.71], [4.0, 2.29, 41.46], [6.58, 0.7, 40.45], [4.08, 0.7, 40.45], [1.32, 5.46, 40.45], [2.66, 4.6, 39.56], [1.33, 6.91, 39.12], [1.43, 3.88, 38.25], [3.9, 3.89, 38.25], [2.66, 6.02, 38.25], [-0.01, 4.6, 37.38], [2.66, 4.6, 36.93], [1.23, 5.31, 36.06], [2.76, 3.0, 36.06], [4.0, 0.86, 36.06], [1.33, 6.91, 35.19], [4.0, 6.91, 34.74], [0.09, 6.2, 33.87], [2.56, 6.2, 33.87], [5.33, 1.4, 33.87], [2.66, 4.6, 33.0], [1.33, 6.91, 32.55], [3.89, 5.31, 31.68], [1.43, 5.31, 31.68], [2.66, 3.17, 31.68], [-0.01, 4.6, 30.81], [2.66, 4.6, 30.36], [2.75, 6.2, 29.47], [1.22, 3.87, 29.47], [0.0, 6.03, 29.47], [1.34, 6.93, 28.55], [3.99, 6.91, 28.15], [6.61, 0.74, 27.3], [4.13, 0.75, 27.38], [1.27, 5.44, 27.21], [2.63, 4.5, 26.67], [-1.34, 6.91, 42.88], [2.7, 1.63, 42.63], [-2.79, 6.12, 42.64], [0.07, 1.43, 42.63], [1.33, 2.29, 41.71], [-0.01, 4.6, 41.46], [2.58, 3.01, 40.45], [0.08, 3.01, 40.45], [1.32, 0.84, 40.45], [-1.34, 6.91, 39.56], [1.33, 2.29, 39.12], [-2.57, 6.2, 38.25], [-0.11, 6.2, 38.25], [2.66, 1.4, 38.25], [4.0, 6.91, 37.38], [-1.34, 6.91, 36.93], [1.23, 0.69, 36.06], [-1.24, 5.31, 36.06], [-0.01, 3.17, 36.06], [1.33, 2.29, 35.19], [4.0, 2.29, 34.74], [0.09, 1.57, 33.87], [2.56, 1.58, 33.87], [1.33, 3.71, 33.87], [-1.34, 6.91, 33.0], [1.33, 2.29, 32.55], [3.89, 0.69, 31.68], [1.43, 0.69, 31.68], [-1.34, 5.48, 31.68], [4.0, 6.91, 30.79], [-1.34, 6.91, 30.36], [2.75, 1.58, 29.52], [-2.77, 6.18, 29.47], [0.0, 1.41, 29.47], [1.34, 2.27, 28.54], [4.0, 2.29, 28.27], [2.6, 2.93, 27.37], [0.09, 3.07, 27.21], [1.34, 0.8, 27.3], [2.76, 0.0, 26.66]], "relaxed_positions_A": [[4.01, 0.0, 7.52], [2.0, 1.16, 8.18], [0.0, 2.31, 9.02], [2.0, 1.15, 10.63], [0.0, 2.31, 11.46], [4.0, 0.0, 12.26], [0.0, 2.31, 13.89], [4.0, 0.0, 14.71], [2.0, 1.16, 15.53], [4.0, 0.0, 17.16], [2.0, 1.16, 17.98], [0.0, 2.31, 18.8], [2.0, 1.16, 20.43], [0.05, 2.32, 21.22], [-0.1, 6.93, 22.06], [0.13, 2.16, 23.61], [-0.0, 0.0, 24.45], [1.31, 2.14, 26.03], [2.0, 3.47, 7.52], [0.0, 4.62, 8.18], [-2.0, 5.78, 9.02], [0.0, 4.62, 10.63], [-2.0, 5.78, 11.46], [2.0, 3.47, 12.26], [-2.0, 5.78, 13.89], [2.0, 3.47, 14.71], [0.0, 4.62, 15.53], [2.0, 3.47, 17.16], [0.0, 4.62, 17.98], [-2.0, 5.78, 18.8], [0.0, 4.62, 20.43], [-2.02, 5.73, 21.22], [2.04, 3.55, 22.06], [-2.2, 5.74, 23.62], [-1.78, 3.18, 24.54], [-0.01, 4.61, 25.58], [0.0, 0.0, 7.52], [6.01, 1.16, 8.18], [4.01, 2.31, 9.02], [6.0, 1.15, 10.63], [4.0, 2.31, 11.46], [4.0, 6.93, 12.26], [4.0, 2.31, 13.89], [8.0, 0.0, 14.71], [6.0, 1.16, 15.53], [8.0, 0.0, 17.16], [6.0, 1.16, 17.98], [4.0, 2.31, 18.8], [6.0, 1.16, 20.43], [4.0, 2.31, 21.31], [-0.0, 0.0, 22.05], [4.0, 2.3, 23.92], [-0.36, 6.87, 24.54], [5.47, 0.04, 26.04], [-2.0, 3.47, 7.52], [4.01, 4.62, 8.18], [2.0, 5.78, 9.02], [4.0, 4.62, 10.63], [2.0, 5.78, 11.46], [6.0, 3.47, 12.26], [2.0, 5.78, 13.89], [6.0, 3.47, 14.71], [4.0, 4.62, 15.53], [6.0, 3.47, 17.16], [4.0, 4.62, 17.98], [2.0, 5.78, 18.8], [4.0, 4.62, 20.43], [1.96, 5.81, 21.22], [6.05, 3.38, 22.06], [2.07, 5.95, 23.62], [2.13, 3.79, 24.54], [5.21, 4.69, 26.04], [6.66, 2.29, 42.92], [-1.3, 3.94, 42.67], [5.21, 1.5, 42.67], [4.07, 3.74, 42.67], [5.33, 4.6, 41.74], [4.0, 6.91, 41.5], [-1.42, 5.32, 40.49], [4.08, 5.33, 40.48], [5.33, 3.16, 40.49], [6.66, 2.29, 39.59], [5.33, 4.6, 39.16], [5.43, 1.58, 38.29], [-0.11, 1.58, 38.29], [-1.34, 3.72, 38.29], [4.0, 2.29, 37.42], [6.66, 2.29, 36.97], [5.23, 3.0, 36.1], [6.76, 0.69, 36.1], [4.0, 5.49, 36.1], [5.33, 4.6, 35.22], [-0.01, 4.6, 34.78], [4.1, 3.89, 33.91], [-1.44, 3.89, 33.91], [-2.68, 6.03, 33.91], [6.66, 2.29, 33.04], [5.33, 4.6, 32.59], [-0.11, 3.0, 31.72], [5.43, 3.0, 31.72], [6.66, 0.87, 31.72], [4.0, 2.29, 30.87], [6.67, 2.29, 30.4], [-1.25, 3.9, 29.51], [5.24, 1.57, 29.56], [4.0, 3.73, 29.56], [5.31, 4.6, 28.58], [-0.01, 4.6, 28.25], [-1.38, 5.28, 27.24], [4.03, 5.33, 27.32], [5.26, 3.18, 27.4], [6.6, 2.37, 26.7], [2.66, 4.6, 42.92], [2.7, 6.25, 42.67], [1.21, 3.81, 42.67], [0.07, 6.05, 42.67], [1.33, 6.91, 41.74], [4.0, 2.29, 41.5], [6.58, 0.7, 40.49], [4.08, 0.71, 40.48], [1.32, 5.47, 40.49], [2.66, 4.6, 39.59], [1.33, 6.91, 39.16], [1.43, 3.89, 38.29], [3.9, 3.89, 38.29], [2.66, 6.03, 38.29], [-0.01, 4.6, 37.42], [2.66, 4.6, 36.97], [1.23, 5.32, 36.1], [2.76, 3.0, 36.1], [4.0, 0.87, 36.1], [1.33, 6.91, 35.22], [4.0, 6.91, 34.78], [0.09, 6.2, 33.91], [2.56, 6.2, 33.91], [5.33, 1.41, 33.91], [2.66, 4.6, 33.04], [1.33, 6.91, 32.59], [3.89, 5.32, 31.72], [1.43, 5.31, 31.72], [2.66, 3.18, 31.72], [-0.01, 4.6, 30.85], [2.66, 4.6, 30.4], [2.75, 6.2, 29.5], [1.23, 3.88, 29.51], [0.0, 6.03, 29.51], [1.34, 6.94, 28.58], [4.0, 6.91, 28.19], [6.61, 0.74, 27.33], [4.13, 0.76, 27.4], [1.27, 5.45, 27.24], [2.63, 4.51, 26.7], [-1.34, 6.91, 42.92], [2.7, 1.63, 42.67], [-2.79, 6.12, 42.67], [0.07, 1.43, 42.67], [1.33, 2.29, 41.74], [-0.01, 4.6, 41.5], [2.58, 3.01, 40.49], [0.08, 3.02, 40.48], [1.32, 0.85, 40.49], [-1.34, 6.91, 39.59], [1.33, 2.29, 39.16], [-2.57, 6.2, 38.29], [-0.11, 6.2, 38.29], [2.66, 1.41, 38.29], [4.0, 6.91, 37.42], [-1.34, 6.91, 36.97], [1.23, 0.69, 36.1], [-1.24, 5.31, 36.1], [-0.01, 3.18, 36.1], [1.33, 2.29, 35.22], [4.0, 2.29, 34.78], [0.09, 1.58, 33.91], [2.56, 1.58, 33.91], [1.33, 3.72, 33.91], [-1.34, 6.91, 33.04], [1.33, 2.29, 32.59], [3.89, 0.69, 31.72], [1.43, 0.69, 31.72], [-1.34, 5.49, 31.72], [4.0, 6.91, 30.83], [-1.34, 6.91, 30.39], [2.75, 1.58, 29.56], [-2.77, 6.19, 29.5], [0.0, 1.42, 29.5], [1.34, 2.27, 28.58], [4.0, 2.29, 28.3], [2.6, 2.94, 27.4], [0.09, 3.08, 27.24], [1.34, 0.8, 27.33], [2.76, 0.0, 26.7]], "largest_force_eV_per_A": 0.063}, "notes_on_the_results": {"warnings": ["The joined cell has rearranged, moving an atom of Li in Li₂S by 1.4 Å, and another search could end elsewhere."]}, "run_times": ["structure search with the learned potential PET-MAD and D3 (192 atoms): 583 s on 16 vCPUs (AMD EPYC).", "r²SCAN+rVV10 potentials and edges of a bulk crystal in our DFT code, 2 runs (3 to 10 atoms): 6 to 8 s each on 16 vCPUs (AMD EPYC).", "HSE06 band edges of a bulk crystal in our DFT code, 2 runs (3 to 10 atoms): 5 to 20 s each on 16 vCPUs (AMD EPYC, Intel Xeon).", "r²SCAN+rVV10 relaxation of a slab in our DFT code, 3 runs (72 to 192 atoms): 21 to 295 s each on 16 vCPUs (Intel Xeon).", "r²SCAN+rVV10 single point of a slab in our DFT code, 3 runs (72 to 192 atoms): 62 to 280 s each on 16 vCPUs (Intel Xeon)."]}